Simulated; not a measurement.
{"series": "Wet etching by H₃O⁺ (hydrolysis), with 3 further water molecules: Si–NHSiH₃, with NH₂ or F on the centre", "what_changes": "the number of F groups on the centre", "about": "These values are gathered from the members' own records, and the series may have further members that aren't given here. A pair of members is compared in the methods that have both. The methods disagree on it if two put it in opposite orders, each by more than any stated margin, and it's otherwise too close to tell if one is within that margin. Signs are counted likewise. A percentage is null where the mean size is within the margin. Agreement between methods doesn't show that they're right.", "quantities": [{"quantity": "the free-energy barrier at 25 °C, in kJ/mol, as the largest rise from the separate reactants, their complex or an intermediate", "methods_and_checks": ["Each cluster is a free molecule, whose name gives the bond that breaks after a dash, or as atoms 1 and 2 of its SMILES, and one step's rate isn't a film's etch rate. The functionals' values are def2-TZVPD single points by PySCF 2.15.1, in SMD water unless another continuum is named, on B3LYP-D4's structures, which a learned potential proposed, and with B3LYP-D4's vibrations. Any CCSD(T) is Psi4 1.11's DLPNO, with MP2's correction to the basis limit and ωB97M-V's solvation. The separate reactants are the cluster alone, and the etchant with its waters, each at 1 mol/L but for water, which is pure. Every method's barrier is along the path whose top is the lowest found by ωB97M-V, though it may start from a minimum beside that path, and every method's highest free energy is on that same path, which needn't be the lowest by the other methods. These calculations missed their check against measurements. ωB97M-V's barriers are 13 kJ/mol (17%) off on average for molecules in water, and order 49 of 53 clearly different pairs rightly, but its differences are about as far off as the measured ones are large. Against films' etch rates it's 27 kJ/mol (30%) off for Si, Ge and their compounds, and 44 (54%) too low for metals' oxides. It orders only 24 of 35 clear pairs of films rightly, and wrongly makes nitride faster than silica in dilute HF, and Ge slower than Si in H₂O₂.", "Water's own path also runs in such a bath, so a barrier above water's doesn't mean that this etchant slows the step."]}, {"quantity": "the path's highest free energy above the separate reactants at 25 °C, in kJ/mol", "methods_and_checks": ["Each cluster is a free molecule, whose name gives the bond that breaks after a dash, or as atoms 1 and 2 of its SMILES, and one step's rate isn't a film's etch rate. The functionals' values are def2-TZVPD single points by PySCF 2.15.1, in SMD water unless another continuum is named, on B3LYP-D4's structures, which a learned potential proposed, and with B3LYP-D4's vibrations. Any CCSD(T) is Psi4 1.11's DLPNO, with MP2's correction to the basis limit and ωB97M-V's solvation. The separate reactants are the cluster alone, and the etchant with its waters, each at 1 mol/L but for water, which is pure. Every method's barrier is along the path whose top is the lowest found by ωB97M-V, though it may start from a minimum beside that path, and every method's highest free energy is on that same path, which needn't be the lowest by the other methods. These calculations missed their check against measurements. ωB97M-V's barriers are 13 kJ/mol (17%) off on average for molecules in water, and order 49 of 53 clearly different pairs rightly, but its differences are about as far off as the measured ones are large. Against films' etch rates it's 27 kJ/mol (30%) off for Si, Ge and their compounds, and 44 (54%) too low for metals' oxides. It orders only 24 of 35 clear pairs of films rightly, and wrongly makes nitride faster than silica in dilute HF, and Ge slower than Si in H₂O₂.", "Water's own path also runs in such a bath, so a barrier above water's doesn't mean that this etchant slows the step."], "members": [{"member": "Si(NH₂)₃–NHSiH₃", "ωB97M-V": 1.2, "PBE0-D3(BJ)": -4.2, "r²SCAN-D4": -4.4, "LC-ωPBE-D3(BJ)": -4.1, "CCSD(T)": 5.3, "ωB97M-V in C-PCM": 1.7}, {"member": "Si(NH₂)₂F–NHSiH₃", "ωB97M-V": 12.1, "PBE0-D3(BJ)": 9.5, "r²SCAN-D4": 9.9, "LC-ωPBE-D3(BJ)": 14.4, "CCSD(T)": 12.0, "ωB97M-V in C-PCM": 5.2}, {"member": "Si(NH₂)F₂–NHSiH₃", "ωB97M-V": 37.6, "PBE0-D3(BJ)": 38.4, "r²SCAN-D4": 37.6, "LC-ωPBE-D3(BJ)": 40.7, "CCSD(T)": 35.1, "ωB97M-V in C-PCM": 34.5}, {"member": "SiF₃–NHSiH₃", "ωB97M-V": 52.9, "PBE0-D3(BJ)": 54.7, "r²SCAN-D4": 49.0, "LC-ωPBE-D3(BJ)": 55.9, "CCSD(T)": 62.2, "ωB97M-V in C-PCM": 72.3}], "agreement": {"margin": 4.0, "all methods": {"on_each_member's_sign": {"agree": 3, "disagree": 1}, "on_each_pair's_order": {"agree": 5, "disagree": 0, "too_close_to_tell": 1}}, "PBE0-D3(BJ) against ωB97M-V": {"on_each_member's_sign": {"agree": 3, "disagree": 0, "too_close_to_tell": 1}, "on_each_pair's_order": {"agree": 6, "disagree": 0}, "mean_difference": -1.35, "mean_absolute_difference_as_percent_of_the_mean_size": 10.2, "mean_absolute_difference_in_changes_between_members_as_percent_of_their_mean_size": 13.8}, "r²SCAN-D4 against ωB97M-V": {"on_each_member's_sign": {"agree": 3, "disagree": 0, "too_close_to_tell": 1}, "on_each_pair's_order": {"agree": 6, "disagree": 0}, "mean_difference": -2.92, "mean_absolute_difference_as_percent_of_the_mean_size": 11.3, "mean_absolute_difference_in_changes_between_members_as_percent_of_their_mean_size": 10.2}, "LC-ωPBE-D3(BJ) against ωB97M-V": {"on_each_member's_sign": {"agree": 3, "disagree": 0, "too_close_to_tell": 1}, "on_each_pair's_order": {"agree": 6, "disagree": 0}, "mean_difference": 0.775, "mean_absolute_difference_as_percent_of_the_mean_size": 13.2, "mean_absolute_difference_in_changes_between_members_as_percent_of_their_mean_size": 14.3}, "CCSD(T) against ωB97M-V": {"on_each_member's_sign": {"agree": 3, "disagree": 0, "too_close_to_tell": 1}, "on_each_pair's_order": {"agree": 6, "disagree": 0}, "mean_difference": 2.7, "mean_absolute_difference_as_percent_of_the_mean_size": 15.4, "mean_absolute_difference_in_changes_between_members_as_percent_of_their_mean_size": 21.9}, "ωB97M-V in C-PCM against ωB97M-V": {"on_each_member's_sign": {"agree": 3, "disagree": 0, "too_close_to_tell": 1}, "on_each_pair's_order": {"agree": 5, "disagree": 0, "too_close_to_tell": 1}, "mean_difference": 2.47, "mean_absolute_difference_as_percent_of_the_mean_size": 28.8, "mean_absolute_difference_in_changes_between_members_as_percent_of_their_mean_size": 45.7}}}]}